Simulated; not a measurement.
{"series": "Ordered monolayers: R = octadecyl; bare NiAl(110); 4.33 molecules per nm²", "what_changes": "the head", "about": "These values are gathered from the members' own records, and the series may have further members that aren't given here. A pair of members is compared in the methods that have both. The methods disagree on it if two put it in opposite orders, each by more than any stated margin, and it's otherwise too close to tell if one is within that margin. Signs are counted likewise. A percentage is null where the mean size is within the margin. Agreement between methods doesn't show that they're right.", "quantities": [{"quantity": "the energy of the equation, per molecule, in eV", "methods_and_checks": ["Plane-wave PAW DFT in VASP 6.6.1, at 0 K with no vibrations. rev-vdW-DF2 relaxed the structures, and r²SCAN+rVV10, optB88-vdW and BEEF-vdW are single points on those. These calculations missed our marks against measured monolayers, as their changes of work function are off by 69 to 87%, mostly too negative, and their energies are unchecked. A second, harder search of 55 random layers found a packing over 0.1 eV lower for 3 of them, by up to 0.3 eV (16%). It moved their changes of work function, which depend strongly on the packing, by about 0.14 eV (12%) on average, and by up to 1.6 eV."], "members": [{"member": "R–COOH → RCOO* + ½ H₂", "rev-vdW-DF2": -3.0, "r²SCAN+rVV10": -3.01, "optB88-vdW": -3.77, "BEEF-vdW": -2.57}, {"member": "R–C≡CH → RCC* + ½ H₂", "rev-vdW-DF2": -2.74, "r²SCAN+rVV10": -2.94, "optB88-vdW": -3.2, "BEEF-vdW": -2.14}, {"member": "R–NH₂ → RNH₂*", "rev-vdW-DF2": -2.24, "r²SCAN+rVV10": -2.27, "optB88-vdW": -2.86, "BEEF-vdW": -1.69}, {"member": "R–OH → RO* + ½ H₂", "rev-vdW-DF2": -2.44, "r²SCAN+rVV10": -2.43, "optB88-vdW": -3.14, "BEEF-vdW": -1.9}, {"member": "R–PO(OH)₂ → RPO₃* + H₂", "rev-vdW-DF2": -3.62, "r²SCAN+rVV10": -3.66, "optB88-vdW": -4.46, "BEEF-vdW": -2.97}, {"member": "R–PO(OH)₂ → RPO₃H* + ½ H₂", "rev-vdW-DF2": -3.77, "r²SCAN+rVV10": -3.79, "optB88-vdW": -4.58, "BEEF-vdW": -3.28}, {"member": "R–SH → RS* + ½ H₂", "rev-vdW-DF2": -2.61, "r²SCAN+rVV10": -2.69, "optB88-vdW": -3.14, "BEEF-vdW": -2.01}, {"member": "R–SO₃H → RSO₃* + ½ H₂", "rev-vdW-DF2": -3.28, "r²SCAN+rVV10": -3.28, "optB88-vdW": -4.08, "BEEF-vdW": -2.92}], "agreement": {"margin": 0.1, "all methods": {"on_each_member's_sign": {"agree": 8, "disagree": 0}, "on_each_pair's_order": {"agree": 23, "disagree": 0, "too_close_to_tell": 5}}, "r²SCAN+rVV10 against rev-vdW-DF2": {"on_each_member's_sign": {"agree": 8, "disagree": 0}, "on_each_pair's_order": {"agree": 27, "disagree": 0, "too_close_to_tell": 1}, "mean_difference": -0.0462, "mean_absolute_difference_as_percent_of_the_mean_size": 1.6, "mean_absolute_difference_in_changes_between_members_as_percent_of_their_mean_size": 10.4}, "optB88-vdW against rev-vdW-DF2": {"on_each_member's_sign": {"agree": 8, "disagree": 0}, "on_each_pair's_order": {"agree": 25, "disagree": 0, "too_close_to_tell": 3}, "mean_difference": -0.691, "mean_absolute_difference_as_percent_of_the_mean_size": 23.3, "mean_absolute_difference_in_changes_between_members_as_percent_of_their_mean_size": 24.7}, "BEEF-vdW against rev-vdW-DF2": {"on_each_member's_sign": {"agree": 8, "disagree": 0}, "on_each_pair's_order": {"agree": 27, "disagree": 0, "too_close_to_tell": 1}, "mean_difference": 0.528, "mean_absolute_difference_as_percent_of_the_mean_size": 17.8, "mean_absolute_difference_in_changes_between_members_as_percent_of_their_mean_size": 17.1}}}, {"quantity": "the change of work function, in eV", "methods_and_checks": ["Plane-wave PAW DFT in VASP 6.6.1, at 0 K with no vibrations. rev-vdW-DF2 relaxed the structures, and r²SCAN+rVV10, optB88-vdW and BEEF-vdW are single points on those. These calculations missed our marks against measured monolayers, as their changes of work function are off by 69 to 87%, mostly too negative, and their energies are unchecked. A second, harder search of 55 random layers found a packing over 0.1 eV lower for 3 of them, by up to 0.3 eV (16%). It moved their changes of work function, which depend strongly on the packing, by about 0.14 eV (12%) on average, and by up to 1.6 eV."], "members": [{"member": "R–COOH → RCOO* + ½ H₂", "rev-vdW-DF2": -1.78, "r²SCAN+rVV10": -1.93, "optB88-vdW": -1.74, "BEEF-vdW": -1.71}, {"member": "R–C≡CH → RCC* + ½ H₂", "rev-vdW-DF2": -1.39, "r²SCAN+rVV10": -1.5, "optB88-vdW": -1.32, "BEEF-vdW": -1.31}, {"member": "R–NH₂ → RNH₂*", "rev-vdW-DF2": -2.86, "r²SCAN+rVV10": -2.99, "optB88-vdW": -2.81, "BEEF-vdW": -2.87}, {"member": "R–OH → RO* + ½ H₂", "rev-vdW-DF2": -1.92, "r²SCAN+rVV10": -2.02, "optB88-vdW": -1.9, "BEEF-vdW": -1.86}, {"member": "R–PO(OH)₂ → RPO₃* + H₂", "rev-vdW-DF2": -2.02, "r²SCAN+rVV10": -2.17, "optB88-vdW": -1.98, "BEEF-vdW": -1.92}, {"member": "R–PO(OH)₂ → RPO₃H* + ½ H₂", "rev-vdW-DF2": -1.92, "r²SCAN+rVV10": -2.02, "optB88-vdW": -1.92, "BEEF-vdW": -1.87}, {"member": "R–SH → RS* + ½ H₂", "rev-vdW-DF2": -1.67, "r²SCAN+rVV10": -1.79, "optB88-vdW": -1.62, "BEEF-vdW": -1.57}, {"member": "R–SO₃H → RSO₃* + ½ H₂", "rev-vdW-DF2": -1.41, "r²SCAN+rVV10": -1.49, "optB88-vdW": -1.4, "BEEF-vdW": -1.32}], "agreement": {"margin": 0.3, "all methods": {"on_each_member's_sign": {"agree": 8, "disagree": 0}, "on_each_pair's_order": {"agree": 16, "disagree": 0, "too_close_to_tell": 12}}, "r²SCAN+rVV10 against rev-vdW-DF2": {"on_each_member's_sign": {"agree": 8, "disagree": 0}, "on_each_pair's_order": {"agree": 16, "disagree": 0, "too_close_to_tell": 12}, "mean_difference": -0.118, "mean_absolute_difference_as_percent_of_the_mean_size": 6.3, "mean_absolute_difference_in_changes_between_members_as_percent_of_their_mean_size": 5.9}, "optB88-vdW against rev-vdW-DF2": {"on_each_member's_sign": {"agree": 8, "disagree": 0}, "on_each_pair's_order": {"agree": 16, "disagree": 0, "too_close_to_tell": 12}, "mean_difference": 0.035, "mean_absolute_difference_as_percent_of_the_mean_size": 1.9, "mean_absolute_difference_in_changes_between_members_as_percent_of_their_mean_size": 5.5}, "BEEF-vdW against rev-vdW-DF2": {"on_each_member's_sign": {"agree": 8, "disagree": 0}, "on_each_pair's_order": {"agree": 16, "disagree": 0, "too_close_to_tell": 12}, "mean_difference": 0.0675, "mean_absolute_difference_as_percent_of_the_mean_size": 3.7, "mean_absolute_difference_in_changes_between_members_as_percent_of_their_mean_size": 7.9}}}]}